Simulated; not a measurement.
{"reaction": "Rh(hfac)(CO)2 + SiH4 → Rh(SiH3)(CO)2 + Hhfac", "what": "Silylation in the gas: the SiH3 of SiH4 takes the place of hfac on Rh, and that leaves with its H.", "abbreviations": {"Hhfac": "hexafluoroacetylacetone (enol), C5H2O2F6", "hfac": "hexafluoroacetylacetonate, C5HO2F6"}, "about": "One reaction of two uncharged molecules in the gas. The first is a precursor for atomic layer or chemical vapour deposition, a fragment of one or the product of its earlier exchanges, and the other a co-reactant, etchant, by-product or radical that it may meet. Such reactions run where doses overlap, and are only analogues of those on a surface. The reaction was listed by rule, so the same pair may react faster in another way, and its molecules may never have been made. Each is taken as a monomer, though some, such as BH3 and many of Al's, dimerise. Formulas show which atoms are joined, and no multiple bonds.", "method": {"program": "PySCF 2.15.1, in Gaussian basis sets with density fitting. Elements beyond Kr have scalar-relativistic core potentials, and lighter ones no relativity.", "search": "The learned potential OrbMol-v2 searched each molecule's shapes, conformers and spins. It sought the path from random guesses with the bonds half made, and by drawing the free molecules together, and followed each saddle down on both sides. Isomers of one complex are taken to interconvert freely.", "structures": "The lowest few forms of each molecule and the lowest path's saddles were relaxed in ωB97X-D3(BJ), in def2-TZVP with def2-SVP on C and H. So were that path's intermediates, and the reactants' complex and the deepest one where the potential binds them by over 34 kJ/mol, in one whole spin. That functional also gave the harmonic vibrations (by finite differences), the dipoles, the Mayer bond orders and the Hirshfeld charges, whose free atoms are spherical, spin-restricted Hartree–Fock ones.", "energies": "Single points on those structures in def2-TZVPD, with no counterpoise correction. ωB97M-V is the main method, and each molecule has the spin that is lowest in it. Open shells are unrestricted, and so is a singlet saddle, pair's complex or molecule with a partly filled d shell, where ωB97X-D3(BJ) finds that lower. Those states were tested for stability only in that functional, from which the others start. The d⁰ molecules of Cr, Ru and Os were tested too, unless a doubt says otherwise, but are taken as open shells only where all four functionals prefer that by 8 kJ/mol or more, since exact exchange favours it. Other singlet molecules are restricted and untested. r²SCAN has no exact exchange, and usually puts barriers too low. Spin–orbit coupling is left out, but for the levels of free O, OH and halogen atoms, which are from separate first-order PBE0 runs in our DFT code.", "thermal_terms": "Ideal gases at 1 bar, of rigid rotors with unscaled harmonic vibrations, each in one conformer. The entropy of modes under about 100 cm⁻¹ is damped by Grimme's formula. All the methods share these terms."}, "known_errors": ["Against measurements on small molecules, ωB97M-V missed three of our five marks. Its reaction enthalpies are off by 7 kJ/mol on average (8%) in 27 cases with no transition metal, which passed, and by 20 (24%) in 14 with one, which missed. Its 16 rates of abstraction are off threefold on average, which passed. Its 12 other rates are off twentyfold, and their changes between like cases by 106%, which missed. The worst are its only two of transition metals: Ti(NMe2)4 with NH3 is ten million times too slow, for no known reason, and Fe(CO)4 with H2, which changes spin, 20,000 times too fast. Its 20 activation energies are off by 7 kJ/mol (42%), which missed. In that order CCSD(T), which lacks that Ti case, is off by 6%, 16%, elevenfold, eightfold and 21%. Four more cases have no calculated rate. Nearly all the rates are of silanes and germanes, and none is of Mo, W, Ru, Rh or Ir, nor of an exchange between centres, a silylation, an addition to an oxo or a transfer of O.", "In 47 random cases with a rate, most of them small, a separate search from other random starts gave one over ten times higher in 1 (2%), by 300,000 times, and over ten times lower in 2.", "DFT refines only the potential's lowest saddle for a stage, unless that fails. "], "molecules": {"Rh(hfac)(CO)2": {"spin": "singlet", "reacting_bonds": ["Rh–O 2.05 Å, order 0.37; summed over that group's 2 donor atoms, 0.74"], "charges_e": ["Rh +0.25"], "dipole_D": 1.22, "symmetry_number": 2}, "SiH4": {"spin": "singlet", "reacting_bonds": ["H–Si 1.48 Å, order 0.96"], "dipole_D": 0.0, "symmetry_number": 12}, "Rh(SiH3)(CO)2": {"spin": "singlet", "reacting_bonds": ["Rh–Si 2.29 Å, order 1.06"], "charges_e": ["Rh +0.07"], "dipole_D": 2.26, "symmetry_number": 2}, "Hhfac": {"spin": "singlet", "reacting_bonds": ["H–O 0.99 Å, order 0.88"], "dipole_D": 0.63, "symmetry_number": 1}}, "reaction_enthalpy_at_298_K_kJ_mol": {"ωB97M-V": 112.8, "PW6B95-D3(BJ)": 106.6, "PBE0-D3(BJ)": 101.1, "r²SCAN-D4": 123.5, "range": "22.4 kJ/mol, 20% of their mean size", "signs": "agree"}, "of_which_zero_point_kJ_mol": 7.5, "reaction_entropy_at_298_K_J_mol_K": 64.5, "ωB97M-V_reaction_free_energy_at_1_bar_kJ_mol": {"100 °C": 88.6, "200 °C": 81.9, "300 °C": 75.1, "400 °C": 68.4}, "paths": [{"whole_spin": "singlet", "tries": 176, "path": "The lowest found, which DFT didn't confirm whole, so it has no rate. A lower one may exist.", "stages": [{"saddle_between": "an intermediate that of the reacting bonds has only the old Rh–O and the new Rh–Si and the products' complex, by descents in DFT", "imaginary_mode_cm-1": "75i", "enthalpy_over_the_free_reactants_at_298_K_kJ_mol": {"ωB97M-V": 100.7, "PW6B95-D3(BJ)": 105.8, "PBE0-D3(BJ)": 93.3, "r²SCAN-D4": 89.8, "range": "16.0 kJ/mol, 16% of their mean size", "signs": "agree"}, "of_which_zero_point_kJ_mol": -1.3, "entropy_at_298_K_J_mol_K": -122.5, "parting": ["Rh–O 2.04 Å, order 0.36; summed over that group's 2 donor atoms, 0.42", "H–Si 2.53 Å, order 0.04"], "forming": ["Rh–Si 2.34 Å, order 0.90", "H–O 1.72 Å, order 0.08"], "other_bonds_between_the_two": ["Rh–H 1.51 Å, order 0.79"], "charge_on_the_first_reactants_atoms_e": 0.04, "structure_Å": "Rh 0.00 0.00 0.00; C 1.95 -0.70 0.46; O 2.94 -1.03 0.87; C 0.34 1.82 -0.03; O 0.53 2.94 -0.02; O -0.72 -0.70 2.90; C -1.41 -1.71 2.97; C -1.77 -2.67 1.97; H -2.41 -3.49 2.30; C -1.38 -2.71 0.64; O -0.65 -1.93 -0.05; C -1.90 -3.87 -0.23; F -2.61 -4.78 0.46; F -0.87 -4.52 -0.80; F -2.69 -3.39 -1.21; C -2.00 -2.04 4.38; F -1.63 -1.13 5.29; F -1.58 -3.25 4.80; F -3.35 -2.06 4.33; Si -2.25 0.62 -0.21; H -0.39 0.16 1.45; H -2.57 2.03 0.14; H -3.08 -0.27 0.64; H -2.60 0.41 -1.64"}], "lowest_complexes_found": [{"what": "the products' complex", "enthalpy_over_the_free_reactants_at_298_K_kJ_mol": {"ωB97M-V": 36.2, "PW6B95-D3(BJ)": 40.4, "PBE0-D3(BJ)": 24.1, "r²SCAN-D4": 30.7, "range": "16.3 kJ/mol, 50% of their mean size", "signs": "agree"}, "entropy_at_298_K_J_mol_K": -131.3, "parting": ["Rh–O 2.96 Å, order 0.04; summed over that group's 2 donor atoms, 0.07", "H–Si 5.05 Å, order 0.00"], "forming": ["Rh–Si 2.38 Å, order 0.84", "H–O 0.99 Å, order 0.88"], "charge_on_the_first_reactants_atoms_e": -0.06}]}], "doubts": ["Some of these results are doubtful; see the notes after them."], "notes_on_the_results": {"doubts": ["DFT didn't confirm the potential's lowest saddle for a stage of the singlet path, so the one given is from its next, which was up to 39 kJ/mol higher.", "In DFT the singlet path stops at an intermediate, and the rest of the way wasn't followed, so a higher saddle may have been missed."]}, "run_times": ["search over shapes, conformers and spins, with the learned potential OrbMol-v2, 4 runs (5 to 19 atoms): 13 to 76 s each on 4 vCPUs (AMD EPYC, Intel Xeon).", "ωB97X-D3(BJ) relaxations and vibrations, and single points in four functionals, in PySCF (19 atoms): 2,607 s on 32 vCPUs (Intel Xeon).", "ωB97X-D3(BJ) relaxations and vibrations, and single points in four functionals, in PySCF (5 atoms): 24 s on 4 vCPUs (AMD EPYC).", "ωB97X-D3(BJ) relaxations and vibrations, and single points in four functionals, in PySCF (9 atoms): 368 s on 8 vCPUs (AMD EPYC).", "ωB97X-D3(BJ) relaxations and vibrations, and single points in four functionals, in PySCF (15 atoms): 933 s on 16 vCPUs (Intel Xeon).", "search for a reaction's path, with the learned potential OrbMol-v2, 2 runs (24 atoms): 1,745 to 2,129 s each on 16 vCPUs (AMD EPYC).", "ωB97X-D3(BJ) saddle search and vibrations, and single points in four functionals, in PySCF (24 atoms): 27,853 s on 32 vCPUs (AMD EPYC).", "ωB97X-D3(BJ) relaxation of a complex, its vibrations, and single points in four functionals, in PySCF (24 atoms): 6,923 s on 32 vCPUs (AMD EPYC)."]}